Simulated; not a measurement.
{"material": "Fd-3m LaMg₂(110) on F-43m AlSb(110)", "family": "metals on semiconductors and insulators", "design": {"substrate": "AlSb", "film": "LaMg2", "fit": 1}, "method": "One abrupt interface between two stoichiometric slabs in vacuum, at 0 K, with the film strained to the substrate. Indices are on the axes of each space group's standard setting. Each crystal was relaxed beforehand in r²SCAN+rVV10 in VASP. The learned potential PET-MAD ranked its faces and endings, and with D3 chose the arrangement, and but for magnetic metals and some other magnets set the film's thinning and inner displacements and each slab's far face, which DFT holds as they are. r²SCAN+rVV10 in our DFT code (PAW, 480 eV, dipole correction) relaxed up to 6 Å on each side of the interface, and the same atoms of each slab alone, for up to three pairs of endings. The values are those of the pair with the highest work of separation less the cost of its two cuts, which is the potential's less what the bare slabs gain in DFT. Band edges are those of the unstrained bulk crystals in HSE06, plus any spin–orbit shift from r²SCAN in VASP, lined up by the atoms' potentials in each slab's middle, and followed to the interface along any field there.", "check_against_measurements": {"summary": "The barriers were compared with published measurements on 249 pairs, whatever face was measured and with a pair's two barriers related by its measured gap, and were 0.45 eV off for electrons and 0.53 for holes (root mean square), with the largest misses on wide gaps. Their differences between two substrates under one metal beat predicting none, though for electrons only narrowly without the gaps of over 5 eV, but those between two metals on one substrate didn't: they were 0.44 eV off against 0.38, though 70% of those measured at 0.2 eV or more had the right sign. The works were compared with those of 62 pairs, mostly from liquid drops on ceramics or glass and then raised by 28% (the median by which the solid metals' calculated surface energies exceed their liquids' measured surface tensions), and were 0.76 J/m² too high on average, most of all on nitrides, SiC and diamond, and their differences were worse than predicting none (1.04 against 0.54 J/m²). The dipole is unchecked. Where two metals' barriers were calculated to differ by 0.65 eV or more, the measured difference was typically a third of that, so a ranking of metals is the calculation's, and may not hold in real contacts. The 25 electron barriers that were calculated at 0.6 eV or less, with 1.5 eV or more for holes, were 0.5 eV too low on average. About a fifth of the library was added after this comparison: most of its magnets, ordered alloys and semimetals, every crystal of over 24 atoms, and those with Pr, Nd or a noble gas. Eleven electron barriers with those metals, seven of them Cr's, were then 0.77 eV off, or 0.43 without Cr on BN, which was 2.2 eV too low. Three more were stopped unfinished.", "properties": {"electron barrier": {"bar": "missed, with an error in a change of substrate of 0.63 eV, against a bar of 0.40 and 1.31 for predicting no change", "least_change_taken_as_resolved": "0.65 eV"}, "hole barrier": {"bar": "missed, with an error in a change of substrate of 0.80 eV, against a bar of 0.40 and 1.71 for predicting no change", "least_change_taken_as_resolved": "0.8 eV"}}, "failed": {"a barrier's change between two metals on one substrate": "an error of 0.44 eV, against a bar of 0.40 and 0.38 for predicting no change", "work of separation": "an error in a change of 1.04 J/m², against a bar of 0.45 and 0.54 for predicting no change"}}, "known_limit": "Against measurements of liquid metals on crystals with a gap, this method's works of separation did worse than predicting no change. They are those of ideal, clean faces, and can be many times the measured ones, above all on diamond, SiC and nitrides. Our DFT code often warns that a k-mesh, which is shifted off Γ, lacks the crystal's symmetry. For 107 bulk crystals with that warning, the HSE06 gaps were within 0.1 eV of VASP's. Its effect on the slabs is untested.", "warnings": ["Nothing tests how far the two crystals would react in time, or whether this interface could be grown. Other faces, endings or oxygen contents can give very different values."], "caution": "Some of these results are doubtful; see the notes after them.", "substrate": {"formula": "AlSb", "space_group": "F-43m", "lattice_lengths_A": [6.165, 6.165, 6.165], "face": "(110)", "cells_in_the_ending": 1, "outer_planes_before_relaxing": "AlSb, AlSb at 2.2 Å", "on_the_relaxed_bare_face": "each element's outermost atom lies at a depth of 0.0 Å for Sb and 0.8 Å for Al", "hse06_gap_eV": 1.55, "r2scan_rvv10_gap_without_spin_orbit_coupling_eV": 1.45, "spin_orbit_coupling_included": true, "bare_ionisation_energy_eV": 5.07, "bare_electron_affinity_eV": 3.51}, "film": {"formula": "LaMg2", "space_group": "Fd-3m", "lattice_lengths_A": [8.759, 8.759, 8.759], "face": "(110)", "cells_in_the_ending": 1, "outer_planes_before_relaxing": "La₂Mg₂, Mg₂ at 1.5 Å", "on_the_relaxed_bare_face": "each element's outermost atom lies at a depth of 0.0 Å for Mg and 0.1 Å for La", "note": "The lattice lengths are the unstrained crystal's, and the bare levels the strained film's.", "bare_work_function_eV": 3.16}, "fit": "1 cell of LaMg₂(110) on 2 of AlSb(110), with [1-10] along [001], in 53.8 Å² and 68 atoms; the film is strained by −0.5% and −0.5% in the plane and +0.5% along its normal", "values": {"electron_barrier_eV": 0.88, "hole_barrier_eV": 0.67, "work_of_separation_J_per_m2": 1.71, "shortest_distance_across_A": 2.71, "interface_dipole_eV": -1.23}, "standard_errors": {"work_of_separation_J_per_m2": 0.05, "interface_dipole_eV": 0.19, "shortest_distance_across_A": 0.06}, "definitions": {"electron_barrier_eV": "The substrate's conduction edge less the Fermi level.", "hole_barrier_eV": "The Fermi level less the substrate's valence edge.", "work_of_separation_J_per_m2": "The energy to part the interface into two relaxed slabs, with the film still strained.", "shortest_distance_across_A": "The shortest distance between an atom of the substrate and one of the film.", "interface_dipole_eV": "How far joining raises the film's levels against the substrate's, from where a common vacuum level puts them.", "standard_errors": "Rough allowances for tied endings, a field in a slab, charge in r²SCAN's bands or a semimetal's gap on the k-mesh. They aren't statistical, and leave out the method's own error."}, "search": ["the learned potential PET-MAD, with D3's dispersion, relaxed 30 placings of 3 pairs of endings, and has a work of separation of 1.79 J/m² for this one", "AlSb ends, before relaxing and in one cell of its face, in AlSb, AlSb at 2.2 Å", "LaMg₂ ends, before relaxing and in one cell of its face, in La₂Mg₂, Mg₂ at 1.5 Å"], "other_endings": ["in the same DFT with LaMg₂ ending in Mg, La₂Mg₂ at 1.5 Å (the cut goes through a plane of Mg₂, and leaves it partly filled, with Mg), which ranks 0.09 J/m² behind: electron barrier 0.88 eV, hole barrier 0.68 eV, dipole −0.85 eV and work of separation 1.62 J/m², with a bare work function of 3.54 eV for LaMg₂ and Mg–Sb nearest across (its joined cell's furthest atom, of Al, moved 0.74 Å)", "in the same DFT with LaMg₂ ending in Mg₂, La₂Mg₂ at 1.5 Å, which ranks 0.09 J/m² behind: electron barrier 0.76 eV, hole barrier 0.80 eV, dipole −0.59 eV and work of separation 1.62 J/m², with a bare work function of 3.68 eV for LaMg₂ and Mg–Sb nearest across (its joined cell's furthest atom, of Al, moved 2.22 Å; less sure, for a rearranged joined cell)", "another pair of endings ties with the first, in this ranking or in the potential's alone, so its values could have come first"], "bonding": "shortest distance across 2.71 Å (Mg–Al, the film's atom first); contacts within 1.17 times their covalent radii and 0.7 Å of both atoms' shortest: Mg–Al 5.6 per nm² at 2.71–2.98 Å, Mg–Sb 5.6 per nm² at 2.94–3.18 Å, La–Sb 7.4 per nm² at 3.14–3.31 Å, La–Al 7.4 per nm² at 3.31–3.64 Å", "structure": {"cell_A": [[0.0, 6.165, 0.0], [-8.719, 0.0, 0.0], [0.0, 0.0, 48.0]], "symbols": "Al Sb Al Sb Al Sb Al Sb Al Sb Al Sb Al Sb Al Sb Al Sb Al Sb Al Sb Al Sb Al Sb Al Sb Al Sb Al Sb Al Sb Al Sb Al Sb Al Sb Al Sb Al Sb Mg Mg La La Mg Mg Mg Mg La La Mg Mg Mg Mg La La Mg Mg Mg Mg La La Mg Mg", "substrate_atoms": 44, "positions_from_the_learned_potential_A": [[-4.37, 0.49, 7.51], [-2.18, 1.73, 6.7], [-2.18, 3.06, 9.03], [-4.36, 4.61, 9.16], [-4.36, 0.02, 11.32], [-2.18, 1.57, 11.28], [-2.18, 3.08, 13.48], [-4.36, 4.62, 13.48], [-4.36, 0.0, 15.66], [-2.18, 1.54, 15.66], [-2.18, 3.08, 17.84], [-4.36, 4.62, 17.84], [-4.36, 0.0, 20.02], [-2.18, 1.54, 20.02], [-2.18, 3.08, 22.2], [-4.36, 4.62, 22.2], [-4.33, 0.11, 24.26], [-2.12, 1.56, 24.43], [-2.15, 3.04, 26.68], [-4.31, 4.52, 26.22], [-4.88, 5.61, 28.48], [-2.47, 2.09, 29.2], [-0.01, 0.49, 7.51], [-6.54, 1.73, 6.7], [-6.54, 3.06, 9.03], [-8.72, 4.61, 9.16], [-0.0, 0.02, 11.32], [-6.54, 1.57, 11.28], [-6.54, 3.08, 13.48], [-8.72, 4.62, 13.48], [0.0, 0.0, 15.66], [-6.54, 1.54, 15.66], [-6.54, 3.08, 17.84], [0.0, 4.62, 17.84], [-8.72, 0.0, 20.02], [-6.54, 1.54, 20.02], [-6.54, 3.08, 22.2], [-8.72, 4.62, 22.2], [-0.04, 6.08, 24.44], [-6.6, 1.48, 24.31], [-6.6, 3.15, 26.33], [-0.03, 4.69, 26.79], [-7.53, 5.39, 29.26], [-6.38, 1.66, 28.49], [-7.29, 5.31, 41.3], [-3.21, 2.23, 41.3], [-4.18, 5.32, 39.82], [-6.32, 2.23, 39.82], [-0.89, 3.78, 39.84], [-0.89, 0.69, 39.84], [-3.09, 2.23, 38.29], [-7.41, 5.32, 38.29], [-8.51, 2.24, 36.77], [-1.98, 5.32, 36.78], [-5.25, 0.69, 36.75], [-5.24, 3.78, 36.76], [-7.44, 5.32, 35.22], [-3.04, 2.23, 35.24], [-4.11, 5.3, 33.73], [-6.3, 2.25, 33.71], [-0.89, 3.79, 33.68], [-0.9, 0.68, 33.67], [-2.99, 2.29, 32.15], [-7.42, 5.32, 32.15], [-8.34, 2.24, 30.84], [-1.97, 5.21, 30.04], [-5.06, 0.69, 30.91], [-5.2, 3.76, 30.58]], "relaxed_positions_A": [[-4.37, 0.49, 7.51], [-2.18, 1.73, 6.7], [-2.18, 3.06, 9.03], [-4.36, 4.61, 9.16], [-4.36, 0.02, 11.32], [-2.18, 1.57, 11.28], [-2.18, 3.08, 13.48], [-4.36, 4.62, 13.48], [-4.36, 0.0, 15.66], [-2.18, 1.54, 15.66], [-2.18, 3.08, 17.84], [-4.36, 4.62, 17.84], [-4.36, 0.0, 20.02], [-2.18, 1.54, 20.02], [-2.18, 3.08, 22.2], [-4.36, 4.62, 22.2], [-4.33, 0.08, 24.29], [-2.13, 1.57, 24.45], [-2.16, 3.04, 26.72], [-4.34, 4.5, 26.26], [-4.82, 5.68, 28.51], [-2.41, 2.18, 29.28], [-0.01, 0.49, 7.51], [-6.54, 1.73, 6.7], [-6.54, 3.06, 9.03], [-8.72, 4.61, 9.16], [-0.0, 0.02, 11.32], [-6.54, 1.57, 11.28], [-6.54, 3.08, 13.48], [-8.72, 4.62, 13.48], [0.0, 0.0, 15.66], [-6.54, 1.54, 15.66], [-6.54, 3.08, 17.84], [0.0, 4.62, 17.84], [-8.72, 0.0, 20.02], [-6.54, 1.54, 20.02], [-6.54, 3.08, 22.2], [-8.72, 4.62, 22.2], [-0.04, 6.09, 24.44], [-6.6, 1.47, 24.29], [-6.63, 3.14, 26.33], [-0.03, 4.71, 26.77], [-7.53, 5.41, 29.25], [-6.39, 1.65, 28.51], [-7.31, 5.34, 41.47], [-3.23, 2.26, 41.47], [-4.2, 5.35, 39.99], [-6.35, 2.25, 39.99], [-0.91, 3.8, 40.01], [-0.91, 0.72, 40.01], [-3.11, 2.26, 38.47], [-7.43, 5.34, 38.47], [-8.54, 2.26, 36.95], [-2.0, 5.34, 36.95], [-5.27, 0.72, 36.93], [-5.27, 3.8, 36.93], [-7.45, 5.35, 35.35], [-3.07, 2.25, 35.37], [-4.16, 5.31, 33.85], [-6.26, 2.28, 33.75], [-0.89, 3.83, 33.81], [-0.9, 0.7, 33.79], [-2.98, 2.32, 32.26], [-7.41, 5.35, 32.23], [-8.31, 2.27, 30.92], [-1.95, 5.29, 30.3], [-5.02, 0.72, 30.93], [-5.18, 3.78, 30.53]], "largest_force_eV_per_A": 0.03}, "notes_on_the_results": {"warnings": ["The joined cell has rearranged, moving an atom of Al in AlSb by 1.5 Å, and another search could end elsewhere.", "The crystals have begun to react or mix, and the values include that. These atoms have lost at least half of their shortest bonds to their own crystal, and are bonded to the other: 1 Sb of AlSb (from Al to Mg)."]}, "run_times": ["structure search with the learned potential PET-MAD and D3 (68 atoms): 141 s on 16 vCPUs (AMD EPYC).", "r²SCAN+rVV10 potentials and edges of a bulk crystal in our DFT code (2 atoms): 8 s on 16 vCPUs (AMD EPYC).", "HSE06 band edges of a bulk crystal in our DFT code (2 atoms): 15 s on 16 vCPUs (AMD EPYC).", "r²SCAN+rVV10 relaxation of a slab in our DFT code, 7 runs (24 to 68 atoms): 25 to 185 s each on 16 vCPUs (AMD EPYC).", "r²SCAN+rVV10 single point of a slab in our DFT code, 7 runs (24 to 68 atoms): 23 to 151 s each on 16 vCPUs (AMD EPYC)."]}